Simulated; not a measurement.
{"property": "how strain changes a point defect's energies", "host": "α-quartz", "formula": "SiO2", "defect": "Al on a site of Si paired with As on a site of Si", "symbol": "Al_Si–As_Si", "method": "Plane-wave PAW DFT, in a supercell of 144 sites with one k-point away from Γ, Gaussian smearing of 0.01 eV and no symmetry, at 0 K and without vibrations, dispersion or spin–orbit coupling. Each charge starts from its own lowest site, structure and spin, which a search of many sites, rebonded shapes and random moves had found in r²SCAN and HSE06, without strain and with an older build. HSE06 relaxed the atoms to 0.005 eV/Å without strain, and to 0.01 at each strain of the series. DD-r²SCAN, r²SCAN and HSEsol each moved the atoms again, without strain. Each method has its own lattice and elastic constants, and its cutoff's middle is 510 eV in HSE06, 570 eV in DD-r²SCAN, 570 eV in r²SCAN and 570 eV in HSEsol. DD-r²SCAN is a dielectric-dependent global hybrid on r²SCAN, whose 41.7% of exact exchange is the inverse of r²SCAN's optical permittivity. G₀W₀ gives only the slope of the host's gap, on r²SCAN's orbitals and lattice and among 4×4×2 k-points, and warned that its gap or screening isn't converged. Each relaxed cell was searched for lower electronic states, with an open shell's net spin held. A strained one starts from the unstrained structure and magnetic order, so another form may come lower under strain. Dipoles come from the stress less the perfect supercell's, averaged over the defect's own symmetry. Charged formation energies have Kumagai and Oba's correction, with r²SCAN's static permittivity and its slope in the strain. Their dipoles take the band edge's own slope, in place of the program's estimated offset.", "known_error": "Against measurements, and as a share of their mean size, HSE06 missed the volumes of 12 dopants in Si, Ge, GaAs and diamond by 20% on average, the pressure shifts of 16 levels in Si, Ge, GaAs and InP by 19%, and the traceless dipoles of 6 defects in Si and diamond by 26%, with every clear sign right. Most of those levels' shifts are largely the band's own. No other host was checked, and so no oxide or nitride.", "definitions": "Strain and stress are positive in tension. The conventional cell's a lies along x and its b in the plane of x and y, and tensors are listed as xx, yy, zz, yz, xz and xy. The elastic dipole is minus the formation energy's slope in the strain, with the atoms' chemical potentials fixed. The relaxation volume is that energy's slope in the pressure, where 1 Å³ is 6.24 meV/GPa. It's the crystal's change of volume at a fixed number of sites. An atom's listed neighbours are only its nearest, and may leave out bonds that are over about a tenth longer. A charged defect's values depend on where its electrons go, and have the Fermi level tied to the valence band's top unless they name the conduction band. Where a strain splits either edge, dipoles and slopes take its mean, while the series takes the highest valence state and the lowest conduction one. Under biaxial strain the crystal is a film on the named plane with a free face, and under uniaxial stress a bar along the named direction with free sides, both by linear elasticity. Slopes are for the printed orientation under each equivalent plane or direction. The series takes at each sign the one that lowers the energy most, as if the defect could turn. Each charge is oriented and turned by itself, so the difference of two charges' printed slopes needn't be a level's. The values hold only for the printed form and its copies under the host's symmetry. Any form on an unlike site or along an unlike bond wasn't strained, though it can lie close in energy and have slopes of the other sign.", "notes": ["In this host relaxation volumes, and the slopes that follow from them, can depend on the supercell's size. In r²SCAN a larger supercell changed 5 of 14 tested states' relaxation volumes in this host by 12 to 26%.", "A charged state's volume from the pressure series' energies is rough in this host. A level that involves a strongly relaxed state can depend on the cell. ", "At the charge -2: In the search this pair lay above its separated parts at every Fermi level, so it isn't bound, and would last only while they can't move.", "All the methods share a supercell and k-point that needn't have the host's symmetry. Where an unpaired electron has nearly equal orbitals to choose from, that can pick one or turn the dipole.", "r²SCAN has no value for the charge +1, since its spin was shared out differently."], "host_crystal": {"space_group": "P3_221", "a_b_c_Å": {"HSE06": [4.982, 4.982, 5.467], "DD-r²SCAN": [4.904, 4.904, 5.392], "r²SCAN": [4.919, 4.919, 5.416], "HSEsol": [4.932, 4.932, 5.418]}, "volume_per_atom_Å3": {"HSE06": 13.06, "DD-r²SCAN": 12.48, "r²SCAN": 12.61, "HSEsol": 12.68}, "bulk_modulus_GPa": {"HSE06": 32, "DD-r²SCAN": 36, "r²SCAN": 38, "HSEsol": 31}, "elastic_constants_in_HSE06_GPa": {"C11": 87, "C12": -3, "C13": 7, "C14": 20, "C24": -20, "C33": 94, "C44": 55, "C56": 20, "C66": 45}, "band_gap_eV": {"HSE06": 7.7, "DD-r²SCAN": 10.63, "r²SCAN": 6.61, "HSEsol": 7.73}, "gap_under_pressure_meV_per_GPa": {"HSE06": 105.0, "DD-r²SCAN": 129.0, "r²SCAN": 93.1, "HSEsol": 104.0, "G₀W₀": 77.2}, "dipole_to_add_per_unit_charge_for_the_conduction_band_in_HSE06_eV": [3.5, 3.5, 3.0, 0.0, 0.0, 0.0]}, "states": [{"charge": 1, "net_spin_μB": 1, "structure_in_HSE06": {"point_group_within_0.04_Å": "1", "in_words": "One Al has 4 O at 1.68 to 1.82 Å, and lies on a site of Si, which in the perfect crystal has 4 neighbours at a mean 1.61 Å. One As has 4 O at 1.64 to 1.68 Å, and lies on a site of Si, which in the perfect crystal has 4 neighbours at a mean 1.61 Å. The largest moments, in μB, are 0.67 on O.", "nearest_atoms_Å": ["Al 0.47 -1.23 -0.89", "As -0.53 1.20 0.89", "O -0.51 0.11 -0.33", "O -0.47 -2.30 -1.79", "O -1.05 2.67 0.30", "O 0.98 1.47 1.54", "O -1.53 0.65 2.13", "O 1.52 -1.82 0.30", "O 1.60 -0.48 -2.12"]}, "Bader_charges_and_volumes_in_HSE06": "Al +2.59 e and 3.5 Å³; As +3.06 e and 7.1 Å³; the perfect host's O -1.68 e and 18.2 Å³; the perfect host's Si +3.35 e and 2.7 Å³", "elastic_dipole_eV": {"HSE06": [-0.4, 0.5, 1.1, 1.6, -0.6, 0.2], "DD-r²SCAN": [-0.6, 1.0, 1.3, 1.5, -0.2, 0.3], "HSEsol": [-0.5, 0.3, 0.8, 1.9, -0.5, 0.1]}, "relaxation_volume_Å3": {"HSE06": 1.7, "DD-r²SCAN": 2.2, "HSEsol": 0.9}, "relaxation_volume_with_the_Fermi_level_at_the_conduction_band_Å3": {"HSE06": 18.5, "DD-r²SCAN": 22.9, "HSEsol": 17.6}, "slopes_of_the_formation_energy": {"meV_per_%_of_biaxial_strain": {"(0 0 1)": {"HSE06": 1, "DD-r²SCAN": -2, "HSEsol": 3}}, "meV_per_%_of_strain_under_uniaxial_stress": {"[1 0 0]": {"HSE06": 11, "DD-r²SCAN": 15, "HSEsol": 14}, "[1 1 0]": {"HSE06": -8, "DD-r²SCAN": -12, "HSEsol": -8}, "[0 1 0]": {"HSE06": -1, "DD-r²SCAN": -5, "HSEsol": -2}}}}, {"charge": 0, "net_spin_μB": 0, "structure_in_HSE06": {"point_group_within_0.1_Å": "1", "in_words": "One As has 4 O at 1.63 to 1.68 Å, and lies on a site of Si, which in the perfect crystal has 4 neighbours at a mean 1.61 Å. One Al has 4 O at 1.71 to 1.81 Å, and lies 0.17 Å from a site of Si, which in the perfect crystal has 4 neighbours at a mean 1.61 Å.", "nearest_atoms_Å": ["As 0.48 -1.21 -0.95", "Al -0.54 1.18 0.95", "O -0.52 -0.07 -0.36", "O -0.47 -2.44 -1.58", "O 1.49 -0.64 -2.17", "O 1.50 -1.87 0.21", "O -1.10 2.59 0.18", "O -1.62 0.58 2.13", "O 1.07 1.29 1.53"]}, "Bader_charges_and_volumes_in_HSE06": "As +3.05 e and 7.2 Å³; Al +2.59 e and 3.4 Å³", "elastic_dipole_eV": {"HSE06": [1.9, -0.7, 0.6, -0.3, -0.3, -1.6], "DD-r²SCAN": [2.1, -0.2, 1.1, -0.2, -0.5, -1.6], "r²SCAN": [2.3, -0.1, 1.4, -0.4, -0.3, -1.4], "HSEsol": [1.9, -0.5, 0.8, -0.3, -0.4, -1.5]}, "relaxation_volume_Å3": {"HSE06": 3.0, "DD-r²SCAN": 4.3, "r²SCAN": 5.0, "HSEsol": 3.8}, "slopes_of_the_formation_energy": {"meV_per_%_of_biaxial_strain": {"(0 0 1)": {"HSE06": -11, "DD-r²SCAN": -17, "r²SCAN": -19, "HSEsol": -13}}, "meV_per_%_of_strain_under_uniaxial_stress": {"[1 0 0]": {"HSE06": -20, "DD-r²SCAN": -22, "r²SCAN": -23, "HSEsol": -20}, "[1 1 0]": {"HSE06": 16, "DD-r²SCAN": 14, "r²SCAN": 14, "HSEsol": 14}, "[0 1 0]": {"HSE06": -12, "DD-r²SCAN": -14, "r²SCAN": -14, "HSEsol": -11}}}}, {"charge": -2, "net_spin_μB": 0, "structure_in_HSE06": {"point_group_within_0.1_Å": "1", "in_words": "One As has 2 O at 1.72 to 1.83 Å and 2 O at 1.98 to 2.01 Å, and lies 0.41 Å from a site of Si, which in the perfect crystal has 4 neighbours at a mean 1.61 Å. One Al has 4 O at 1.72 to 1.74 Å, and lies on a site of Si, which in the perfect crystal has 4 neighbours at a mean 1.61 Å. One O lies between the sites, with 1 Si at 1.57 Å and 1 As at 1.98 Å. A site of O, which in the perfect crystal has 2 neighbours at a mean 1.61 Å, is empty, with 1 As at 1.43 Å and 1 Si at 1.77 Å from its middle. A site of O, which in the perfect crystal has 2 neighbours at a mean 1.61 Å, is empty, with 1 As at 1.40 Å and 1 Si at 1.79 Å from its middle. In all, the count of empty sites is 2, and that of guests and atoms off their own sites 4. The host's other largest moves are O by 0.50 Å and O by 0.49 Å.", "nearest_atoms_Å": ["As -0.33 -0.17 0.29", "Al 2.33 -0.22 -1.50", "O 0.32 0.34 2.12", "O -1.11 -0.63 -1.47", "Si 1.10 1.69 2.33", "Si -2.65 -0.51 -1.76", "O 1.25 -0.60 -0.21", "O 1.85 1.24 -2.30", "O 2.46 -1.49 -2.69", "O 3.94 0.02 -0.87", "O -0.72 -1.85 0.91", "O 2.25 1.29 3.43", "O -2.89 -1.65 -2.91"]}, "Bader_charges_and_volumes_in_HSE06": "As +1.93 e and 16.7 Å³; Al +2.59 e and 3.4 Å³; O -1.54 e and 16.6 Å³", "elastic_dipole_eV": {"HSE06": [5.3, 2.1, 8.3, 4.4, 7.1, 1.2], "DD-r²SCAN": [6.1, 3.1, 9.4, 4.7, 7.2, 0.3], "r²SCAN": [6.1, 3.6, 9.3, 4.2, 6.9, 0.2], "HSEsol": [5.2, 2.4, 8.0, 4.1, 6.5, 0.5]}, "relaxation_volume_Å3": {"HSE06": 25.3, "DD-r²SCAN": 26.5, "r²SCAN": 25.5, "HSEsol": 25.9}, "relaxation_volume_with_the_Fermi_level_at_the_conduction_band_Å3": {"HSE06": -8.4, "DD-r²SCAN": -14.9, "r²SCAN": -4.3, "HSEsol": -7.5}, "slopes_of_the_formation_energy": {"meV_per_%_of_biaxial_strain": {"(0 0 1)": {"HSE06": -62, "DD-r²SCAN": -77, "r²SCAN": -75, "HSEsol": -67}}, "meV_per_%_of_strain_under_uniaxial_stress": {"[1 0 0]": {"HSE06": -30, "DD-r²SCAN": -31, "r²SCAN": -31, "HSEsol": -28}, "[1 1 0]": {"HSE06": -17, "DD-r²SCAN": -11, "r²SCAN": -13, "HSEsol": -12}, "[0 1 0]": {"HSE06": -42, "DD-r²SCAN": -56, "r²SCAN": -51, "HSEsol": -49}}}}], "levels": [{"transition": "(+1/0)", "notes": ["These charges' lowest forms are different centres, on unlike sites, along unlike axes or with their parts exchanged. So this level and its shifts hold only if the defect can move from one to the other."], "above_the_valence_band_eV": {"HSE06": 0.43, "DD-r²SCAN": 2.13, "HSEsol": 0.4}, "growth_of_its_distance_from_the_valence_band_meV_per_GPa": {"HSE06": 8, "DD-r²SCAN": 13, "HSEsol": 18}, "growth_of_its_distance_from_the_conduction_band_meV_per_GPa": {"HSE06": 97, "DD-r²SCAN": 116, "HSEsol": 86}}, {"transition": "(0/-2)", "above_the_valence_band_eV": {"HSE06": 5.42, "DD-r²SCAN": 7.41, "r²SCAN": 4.54, "HSEsol": 5.5}, "growth_of_its_distance_from_the_valence_band_meV_per_GPa": {"HSE06": 70, "DD-r²SCAN": 69, "r²SCAN": 64, "HSEsol": 69}, "growth_of_its_distance_from_the_conduction_band_meV_per_GPa": {"HSE06": 36, "DD-r²SCAN": 60, "r²SCAN": 29, "HSEsol": 35}}], "agreement_of_the_methods": "Each of the defect's volumes and slopes has 3 to 4 methods. Of the 19 that aren't close to zero, they agree on every sign, and their range is a median 26% of the largest size. They agree on the order of the charges' volumes.", "series_in_HSE06": {"hydrostatic_pressure": {"volume_change_%": [-1.5, 0.0, 1.5], "pressure_GPa": [0.52, 0.0, -0.45], "band_gap_eV": [7.754, 7.702, 7.649], "charge_+1": {"change_in_formation_energy_meV": [7, 0, -1], "the_same_at_the_conduction_band_meV": [58, 0, -55], "mean_distance_from_Al_to_its_4_nearest_O_Å": [1.738, 1.738, 1.739], "mean_distance_from_As_to_its_4_nearest_O_Å": [1.665, 1.665, 1.665]}, "charge_0": {"change_in_formation_energy_meV": [12, 0, -10], "mean_distance_from_As_to_its_4_nearest_O_Å": [1.666, 1.666, 1.667], "mean_distance_from_Al_to_its_4_nearest_O_Å": [1.735, 1.736, 1.736]}, "charge_-2": {"change_in_formation_energy_meV": [79, 0, -79], "mean_distance_from_As_to_its_2_nearest_O_Å": [1.774, 1.774, 1.774], "mean_distance_from_Al_to_its_4_nearest_O_Å": [1.733, 1.734, 1.735]}, "(+1/0)_between_different_centres_above_the_valence_band_eV": [0.434, 0.428, 0.419], "(0/-2)_above_the_valence_band_eV": [5.453, 5.42, 5.385]}, "biaxial_strain_on_(0 0 1)": {"strain_%": [-2.0, -1.0, 0.0, 1.0, 2.0], "stress_GPa": [-1.82, -0.88, 0.0, 0.78, 1.53], "volume_change_per_unit_strain": 1.85, "band_gap_eV": [7.834, 7.768, 7.702, 7.633, 7.55], "rise_of_the_valence_top_beyond_its_mean_slope_meV": [-1, -1, 0, 4, 21], "charge_+1": {"change_in_formation_energy_meV": [-2, -1, 0, 4, 24], "the_same_at_the_conduction_band_meV": [130, 65, 0, -65, -129], "mean_distance_from_Al_to_its_4_nearest_O_Å": [1.734, 1.736, 1.738, 1.74, 1.742], "mean_distance_from_As_to_its_4_nearest_O_Å": [1.664, 1.665, 1.665, 1.665, 1.665]}, "charge_0": {"change_in_formation_energy_meV": [30, 14, 0, -13, -22], "mean_distance_from_As_to_its_4_nearest_O_Å": [1.666, 1.666, 1.666, 1.667, 1.666], "mean_distance_from_Al_to_its_4_nearest_O_Å": [1.733, 1.735, 1.736, 1.737, 1.737]}, "charge_-2": {"change_in_formation_energy_meV": [139, 66, 0, -66, -155], "mean_distance_from_As_to_its_2_nearest_O_Å": [1.773, 1.773, 1.774, 1.774, 1.774], "mean_distance_from_Al_to_its_4_nearest_O_Å": [1.733, 1.733, 1.734, 1.735, 1.736]}, "(+1/0)_between_different_centres_above_the_valence_band_eV": [0.46, 0.443, 0.428, 0.411, 0.382], "(0/-2)_above_the_valence_band_eV": [5.475, 5.446, 5.42, 5.393, 5.353]}, "uniaxial_stress_along_[1 0 0]_unless_another_is_named": {"strain_%": [-1.0, 0.0, 1.0], "stress_GPa": [-0.8, 0.0, 0.8], "volume_change_per_unit_strain": 0.89, "band_gap_eV": [7.733, 7.702, 7.657], "rise_of_the_valence_top_beyond_its_mean_slope_meV": [0, 0, 13], "charge_+1": {"direction": ["[1 0 0]", null, "[1 1 0]"], "change_in_formation_energy_meV": [-12, 0, 3], "the_same_at_the_conduction_band_meV": [19, 0, -42], "mean_distance_from_Al_to_its_4_nearest_O_Å": [1.739, 1.738, 1.74], "mean_distance_from_As_to_its_4_nearest_O_Å": [1.665, 1.665, 1.665]}, "charge_0": {"direction": ["[1 1 0]", null, "[1 0 0]"], "change_in_formation_energy_meV": [-14, 0, -22], "mean_distance_from_As_to_its_4_nearest_O_Å": [1.667, 1.666, 1.667], "mean_distance_from_Al_to_its_4_nearest_O_Å": [1.736, 1.736, 1.736]}, "charge_-2": {"direction": ["[1 1 0]", null, "[0 1 0]"], "change_in_formation_energy_meV": [14, 0, -65], "mean_distance_from_As_to_its_2_nearest_O_Å": [1.773, 1.774, 1.774], "mean_distance_from_Al_to_its_4_nearest_O_Å": [1.735, 1.734, 1.735]}, "(+1/0)_between_different_centres_above_the_valence_band_eV": [0.425, 0.428, 0.402], "(0/-2)_above_the_valence_band_eV": [5.435, 5.42, 5.399]}}, "run_times": ["HSE06 relaxation and search for lower states of the perfect supercell, in the DFT code (144 atoms): 24 s on one H200.", "HSE06 relaxation and search for lower states, in the DFT code, 3 runs (144 atoms): 25 to 32 s each on one H100.", "HSE06 relaxations and searches for lower states under strain of the perfect supercell, in the DFT code, 2 runs (144 atoms): 36 to 37 s each on one H100.", "HSE06 relaxations and searches for lower states under strain of the perfect supercell, in the DFT code, 3 runs (144 atoms): 38 to 68 s each on one H200.", "HSE06 relaxations and searches for lower states under strain, in the DFT code, 3 runs (144 atoms): 139 to 285 s each on one H100.", "DD-r²SCAN relaxation and search for lower states of the perfect supercell, in the DFT code (144 atoms): 47 s on one H200.", "DD-r²SCAN relaxation and search for lower states, in the DFT code, 3 runs (144 atoms): 36 to 52 s each on one H100.", "r²SCAN relaxation and search for lower states of the perfect supercell, in the DFT code (144 atoms): 97 s on 8 vCPUs (AMD EPYC).", "r²SCAN relaxation and search for lower states, in the DFT code, 3 runs (144 atoms): 123 to 340 s each on 8 vCPUs (AMD EPYC 9755).", "HSEsol relaxation and search for lower states of the perfect supercell, in the DFT code (144 atoms): 46 s on one H200.", "HSEsol relaxation and search for lower states, in the DFT code, 3 runs (144 atoms): 38 to 52 s each on one H100."]}